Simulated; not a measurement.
{"reaction": "SiCl4 + PH3 → PH2SiCl3 + HCl", "what": "Protolysis in the gas: the PH2 of PH3 takes the place of Cl on Si, and that leaves with its H.", "about": "One reaction of two uncharged molecules in the gas. The first is a precursor for atomic layer or chemical vapour deposition, a fragment of one or the product of its earlier exchanges, and the other a co-reactant, etchant, by-product or radical that it may meet. Such reactions run where doses overlap, and are only analogues of those on a surface. The reaction was listed by rule, so the same pair may react faster in another way, and its molecules may never have been made. Each is taken as a monomer, though some, such as BH3 and many of Al's, dimerise. Formulas show which atoms are joined, and no multiple bonds.", "method": {"program": "PySCF 2.15.1, in Gaussian basis sets with density fitting. Elements beyond Kr have scalar-relativistic core potentials, and lighter ones no relativity.", "search": "The learned potential OrbMol-v2 searched each molecule's shapes, conformers and spins. It sought the path from random guesses with the bonds half made, and by drawing the free molecules together, and followed each saddle down on both sides. Isomers of one complex are taken to interconvert freely.", "structures": "The lowest few forms of each molecule and the lowest path's saddles were relaxed in ωB97X-D3(BJ), in def2-TZVP with def2-SVP on C and H. So were that path's intermediates, and the reactants' complex and the deepest one where the potential binds them by over 34 kJ/mol, in one whole spin. That functional also gave the harmonic vibrations (by finite differences), the dipoles, the Mayer bond orders and the Hirshfeld charges, whose free atoms are spherical, spin-restricted Hartree–Fock ones.", "energies": "Single points on those structures in def2-TZVPD, with no counterpoise correction. ωB97M-V is the main method, and each molecule has the spin that is lowest in it. Open shells are unrestricted, and so is a singlet saddle, pair's complex or molecule with a partly filled d shell, where ωB97X-D3(BJ) finds that lower. Those states were tested for stability only in that functional, from which the others start. The d⁰ molecules of Cr, Ru and Os were tested too, unless a doubt says otherwise, but are taken as open shells only where all four functionals prefer that by 8 kJ/mol or more, since exact exchange favours it. Other singlet molecules are restricted and untested. r²SCAN has no exact exchange, and usually puts barriers too low. Spin–orbit coupling is left out, but for the levels of free O, OH and halogen atoms, which are from separate first-order PBE0 runs in our DFT code.", "CCSD(T)": "On restricted Hartree–Fock orbitals with a frozen core, in def2-TZVPP, plus MP2's change on going to def2-QZVPP. It isn't extrapolated to a complete basis. Transition metals' outer s and p shells, and the d shells of Ga to Br and In to I, are correlated in these valence bases with no counterpoise correction, which overbinds their saddles and complexes (by up to 26 kJ/mol, or 39%, in a few tests in MP2).", "thermal_terms": "Ideal gases at 1 bar, of rigid rotors with unscaled harmonic vibrations, each in one conformer. The entropy of modes under about 100 cm⁻¹ is damped by Grimme's formula. All the methods share these terms.", "rates": "Transition-state theory from the free reactants over each saddle, with Eckart's tunnelling. That is in series with their meeting, as hard spheres 5 Å across, and with the products' parting, by detailed balance with such a meeting (or for a single product, with its falling apart at kT/h). They're forward rates, in the limit of high pressure, with any complex in a steady state. An error of 10 kJ/mol changes one eightfold at 300 °C. The shared entropies' error can be tenfold too, and isn't in the spread."}, "known_errors": ["Against measurements on small molecules, ωB97M-V missed three of our five marks. Its reaction enthalpies are off by 7 kJ/mol on average (8%) in 27 cases with no transition metal, which passed, and by 20 (24%) in 14 with one, which missed. Its 16 rates of abstraction are off threefold on average, which passed. Its 12 other rates are off twentyfold, and their changes between like cases by 106%, which missed. The worst are its only two of transition metals: Ti(NMe2)4 with NH3 is ten million times too slow, for no known reason, and Fe(CO)4 with H2, which changes spin, 20,000 times too fast. Its 20 activation energies are off by 7 kJ/mol (42%), which missed. In that order CCSD(T), which lacks that Ti case, is off by 6%, 16%, elevenfold, eightfold and 21%. Four more cases have no calculated rate. Nearly all the rates are of silanes and germanes, and none is of Mo, W, Ru, Rh or Ir, nor of an exchange between centres, a silylation, an addition to an oxo or a transfer of O.", "In 47 random cases with a rate, most of them small, a separate search from other random starts gave one over ten times higher in 1 (2%), by 300,000 times, and over ten times lower in 2.", "DFT refines only the potential's lowest saddle for a stage, unless that fails. "], "molecules": {"SiCl4": {"spin": "singlet", "reacting_bonds": ["Si–Cl 2.02 Å, order 1.25"], "charges_e": ["Si +0.34"], "dipole_D": 0.01, "symmetry_number": 12}, "PH3": {"spin": "singlet", "reacting_bonds": ["H–P 1.42 Å, order 0.98"], "dipole_D": 0.72, "symmetry_number": 3}, "PH2SiCl3": {"spin": "singlet", "reacting_bonds": ["Si–P 2.21 Å, order 1.11"], "charges_e": ["Si +0.29"], "dipole_D": 1.39, "symmetry_number": 1}, "HCl": {"spin": "singlet", "reacting_bonds": ["H–Cl 1.28 Å, order 0.99"], "dipole_D": 1.26, "symmetry_number": 1}}, "reaction_enthalpy_at_298_K_kJ_mol": {"ωB97M-V": 67.0, "PW6B95-D3(BJ)": 63.5, "PBE0-D3(BJ)": 56.9, "r²SCAN-D4": 64.2, "CCSD(T)": 64.8, "range": "10.1 kJ/mol, 16% of their mean size", "signs": "agree"}, "of_which_zero_point_kJ_mol": -2.2, "reaction_entropy_at_298_K_J_mol_K": 17.1, "ωB97M-V_reaction_free_energy_at_1_bar_kJ_mol": {"100 °C": 60.7, "200 °C": 58.9, "300 °C": 56.9, "400 °C": 54.9}, "paths": [{"whole_spin": "singlet", "tries": 192, "path": "The lowest found. A lower one may exist.", "stages": [{"saddle_between": "the reactants' complex and the products' complex, by descents in DFT", "imaginary_mode_cm-1": "942i", "enthalpy_over_the_free_reactants_at_298_K_kJ_mol": {"ωB97M-V": 184.0, "PW6B95-D3(BJ)": 168.5, "PBE0-D3(BJ)": 153.1, "r²SCAN-D4": 155.1, "CCSD(T)": 185.4, "range": "32.3 kJ/mol, 19% of their mean size", "signs": "agree"}, "of_which_zero_point_kJ_mol": 1.9, "entropy_at_298_K_J_mol_K": -126.9, "parting": ["Si–Cl 3.12 Å, order 0.18", "H–P 1.48 Å, order 0.72"], "forming": ["Si–P 2.24 Å, order 0.92", "H–Cl 1.83 Å, order 0.25"], "other_bonds_between_the_two": ["Cl–P 2.81 Å, order 0.25"], "charge_on_the_first_reactants_atoms_e": -0.33, "structure_Å": "Cl 0.00 0.00 0.00; Si 1.86 -0.40 -0.64; Cl 2.36 -2.34 -0.68; Cl 3.14 0.54 0.66; Cl 0.30 -1.20 -3.22; P 2.38 0.58 -2.59; H 3.64 1.22 -2.46; H 1.50 1.65 -2.74; H 1.93 -0.44 -3.57"}]}], "rates": {"°C": [100, 200, 300, 400], "log10_rate_constant_cm3_per_molecule_and_s": {"ωB97M-V": [-38.6, -33.1, -29.5, -26.9], "PW6B95-D3(BJ)": [-36.4, -31.4, -28.1, -25.7], "PBE0-D3(BJ)": [-34.3, -29.7, -26.7, -24.5], "r²SCAN-D4": [-34.5, -29.9, -26.9, -24.7], "CCSD(T)": [-38.8, -33.3, -29.6, -27.1], "range": [4.5, 3.6, 2.9, 2.6]}, "ωB97M-V_log10_chance_per_collision": [-29.2, -23.8, -20.2, -17.7], "ωB97M-V_limited_at_300_°C_by": "a saddle", "ωB97M-V_tunnelling_factor_at_the_highest_saddle": [1.9, 1.4, 1.3, 1.2]}, "run_times": ["search over shapes, conformers and spins, with the learned potential OrbMol-v2, 4 runs (2 to 7 atoms): 10 to 18 s each on 4 vCPUs (AMD EPYC, Intel Xeon).", "ωB97X-D3(BJ) relaxations and vibrations, and single points in four functionals, in PySCF, 2 runs (5 to 7 atoms): 105 to 158 s each on 8 vCPUs (AMD EPYC).", "ωB97X-D3(BJ) relaxations and vibrations, and single points in four functionals, in PySCF, 2 runs (2 to 4 atoms): 8 to 21 s each on 4 vCPUs (AMD EPYC).", "search for a reaction's path, with the learned potential OrbMol-v2, 2 runs (9 atoms): 171 to 372 s each on 16 vCPUs (AMD EPYC).", "ωB97X-D3(BJ) saddle search and vibrations, and single points in four functionals, in PySCF (9 atoms): 1,785 s on 8 vCPUs (AMD EPYC).", "CCSD(T) in a triple-zeta basis, and MP2 in that and a quadruple-zeta one, in PySCF (9 atoms): 421 s on 16 vCPUs (AMD EPYC).", "CCSD(T) in a triple-zeta basis, and MP2 in that and a quadruple-zeta one, in PySCF, 2 runs (5 to 7 atoms): 164 to 198 s each on 8 vCPUs (AMD EPYC).", "CCSD(T) in a triple-zeta basis, and MP2 in that and a quadruple-zeta one, in PySCF, 2 runs (2 to 4 atoms): 4 to 7 s each on 4 vCPUs (AMD EPYC)."]}